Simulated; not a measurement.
{"formula": "KCuAu2S2", "space_group": "C2/m", "property": "band gap", "method": {"name": "HSE06, without phonons or spin–orbit coupling, but for the values that name the coupling", "program": "dft", "known_error": "In our tests on 80 compounds of Cu or Ag, HSE06 missed the measured gap by 0.35 eV on average, and was usually too narrow."}, "notes": ["The change that spin–orbit coupling makes to the gap is from HSE06 made self-consistent with it.", "Coordinates of k are in the reciprocal axes of the conventional cell."], "values": {"band_gap_eV": 1.83, "gap_type": "indirect", "valence_top_at": "zone-boundary point k = (0, 0, 0.5)", "conduction_bottom_at": "Γ", "least_direct_gap_eV": 2.42, "least_direct_gap_at": "Γ", "band_gap_with_spin_orbit_eV": 1.7, "least_direct_gap_with_spin_orbit_eV": 2.28}, "structure": {"cell": {"a": 9.182, "b": 6.039, "c": 5.219, "beta": 90.76}, "sites": [["K", "2a", 0, 0, 0], ["Cu", "2d", 0, 0.5, 0.5], ["Au", "4f", 0.25, 0.25, 0.5], ["S", "4i", 0.3377, 0, 0.1942]], "relaxed_in": "r²SCAN+rVV10", "starting_structure": "a guess, made by putting other elements into another crystal's structure, and relaxing or resizing it with learned potentials"}, "ground_state": {"method": "r²SCAN+rVV10", "program": "dft", "energy_above_hull_meV_per_atom": 34, "band_gap_eV": 1.19, "band_gap_with_spin_orbit_eV": 1.06, "magnetic_order": "none"}, "run_times": {"this_property": ["HSE06 single point with band energies, 2 runs (6 atoms): 12 s (36 k-points, bands at 1 k-point) and 25 s (5×5×5 k-mesh, bands at 4 k-points) on 16 vCPUs (Intel Xeon).", "HSE06+SOC single point with band energies (6 atoms, 36 k-points, bands at 1 k-point): 90 s on 16 vCPUs (Intel Xeon).", "Together these used 34 vCPU-minutes."]}}